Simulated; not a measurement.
{"formula": "Ca5Al3", "space_group": "I4/mcm", "property": "orbital make-up of the electronic states", "method": {"name": "r²SCAN, with Löwdin's projections of the states", "program": "our DFT code", "known_error": "In our tests on 61 crystals, our DFT code and VASP agreed within 0.05 eV on a centre and 1 point on a share nine times in ten, but another choice of orbitals often changes a share by 10 to 60% of itself, and typically moves a centre by 0.1 eV, or by 0.3 for an early metal's d and 0.7 for a metal's p."}, "notes": ["Our DFT code projects the states on free atoms' orbitals, made orthogonal by Löwdin's method, and our own script averages over energy, so counts and shares are approximate.", "A shell's centre is the mean energy of the middle 80% of its filled states, over all its element's atoms, and its marks are the means around their 10% and 90% points. Its count includes its share of the bonds, so a formally empty shell has one too.", "Energies are from the Fermi level, and states are counted down to −17 eV. A shell may have gaps between its marks, so its centre is a mean and needn't be a level. Weight in a distant band can pull a mark far out, and the centre too.", "Densities of states are of both spins, and are converged to about 5%, except beside narrow peaks and in dips. Those at the Fermi level are averaged over about 0.1 eV, so beside a steep edge they take in its tail.", "The rest of the states lies in shells that aren't named, such as most elements' outer s, or in no orbital, as between the atoms. Most metals' empty p shells aren't projected on, so their neighbours' counts and shares take in part of that weight.", "The empty d shell of Ca is projected on for the shares, and not for the counts.", "The d shell of Ca is wide enough to take in part of the neighbours' states, so its weight at the Fermi level can be too high."], "caution": "The crystal's structure or ground state is in some doubt; see the notes after the results.", "values": {"filled_shells": {"Al 3p": {"electrons_per_atom": 3.3, "centre_eV": -1.15, "lower_mark_eV": -3.0, "upper_mark_eV": -0.2}}, "states_at_the_fermi_level_per_eV_per_atom": 0.59, "mean_states_per_eV_per_atom_in_ranges_from_the_fermi_level": {"−1.5 to 0 eV": 0.73, "−0.3 to 0 eV": 0.83, "0 to 0.3 eV": 0.63, "0 to 1.5 eV": 0.65}, "shares_at_the_fermi_level_percent": {"Al 3p": 49, "Ca 3d": 40, "the rest": 11}, "states_at_the_fermi_level_per_eV_per_atom_of_its_element": {"Ca 3d": 0.38, "Al 3p": 0.77}}, "structure": {"cell": {"a": 8.161, "c": 14.972}, "sites": [["Ca", "4c", 0, 0, 0], ["Ca", "16l", 0.1768, 0.6768, 0.1442], ["Al", "4a", 0, 0, 0.25], ["Al", "8h", 0.3897, 0.8897, 0]], "relaxed_in": "r²SCAN", "starting_structure": "a guess, made by putting other elements into another crystal's structure, and relaxing or resizing it with learned potentials"}, "ground_state": {"method": "r²SCAN", "program": "our DFT code", "energy_above_hull_meV_per_atom": 33, "magnetic_order": "ferromagnetic", "kind_of_order_is_decided_in_this_method": false}, "notes_on_the_results": {"notes": ["Within 1.5 eV of the Fermi level the density of states, per eV and atom and averaged over about 0.1 eV, is highest (1.17) at the upper end of that range. Within 1.5 eV of the Fermi level it is lowest (0.38) at +0.95 eV.", "The remaining notes are on the crystal's structure and ground state.", "The magnetic order is undecided, since no order with opposed spins was tried. DFT often gives a metal weak moments that the real one lacks, so this one's may not be real."]}, "run_times": {"this_property": ["Our DFT code, r²SCAN single point with density of states, 4 runs (16 atoms, 9×9×9 k-mesh for the density of states, spin-polarised): from 64 s (5×5×5 k-mesh) to 2.3 min (8×8×8 k-mesh) on 16 vCPUs (AMD EPYC), summing to 6.3 min.", "Of these, the runs added for the analysis of the shells (methods run: r²SCAN) used 47 vCPU-minutes.", "Of these, the runs added for the analysis of the Fermi level (methods run: r²SCAN) used 53 vCPU-minutes.", "A calculation may also rest on runs that weren't added for it."]}}